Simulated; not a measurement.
{"material": "C2/c Bi₂Se₃O₁₀(110) on Fdd2 Sr₃As₄(010)", "family": "junctions of semiconductors and insulators", "design": {"substrate": "Sr3As4", "film": "Bi2Se3O10", "fit": 1}, "method": "One abrupt interface between two stoichiometric slabs in vacuum, at 0 K, with the film strained to the substrate. Indices are on the axes of each space group's standard setting. Each crystal was relaxed beforehand in r²SCAN+rVV10 in VASP. The learned potential PET-MAD ranked its faces and endings, and with D3 chose the arrangement, and but for magnetic metals and some other magnets set the film's thinning and inner displacements and each slab's far face, which DFT holds as they are. r²SCAN+rVV10 in our DFT code (PAW, 480 eV, dipole correction) relaxed up to 6 Å on each side of the interface, and the same atoms of each slab alone, for up to three pairs of endings. The values are those of the pair with the highest work of separation less the cost of its two cuts, which is the potential's less what the bare slabs gain in DFT. Band edges are those of the unstrained bulk crystals in HSE06, plus any spin–orbit shift, lined up by the atoms' potentials in each slab's middle, and followed to the interface along any field there. The spin–orbit shifts of Bi₂Se₃O₁₀ are HSE06's own, on that build. They're how far the whole zone's edges move, against the mean potential, when the coupling is turned on. The spin–orbit shifts of Sr₃As₄ are from r²SCAN in VASP.", "check_against_measurements": {"summary": "The valence offsets were compared with published measurements on 103 pairs, whatever face was measured, and the conduction offsets on 40, many of them derived from measured gaps. They were 0.91 and 0.93 eV off (root mean square). Half of the valence offsets were within 0.38 eV, but 19 missed by over 1 eV, and the worst by 3.9 eV. Sorted afterwards, those with a face that is said to be made neutral by a partly filled plane, or with a warning of a field, did no better than predicting no change, and those with a gap of over 6 eV were about 1.2 eV off. The work and the dipole are unchecked. About a fifth of the library was added after this comparison: most of its magnets, ordered alloys and semimetals, every crystal of over 24 atoms, and those with Pr, Nd or a noble gas.", "properties": {"valence offset": {"bar": "missed, with a mean error in a change of 0.92 eV, against a bar of 0.35 and 1.76 for predicting no change", "least_change_taken_as_resolved": "0.95 eV"}, "conduction offset": {"bar": "missed, with a mean error in a change of 0.70 eV, against a bar of 0.35 and 1.42 for predicting no change", "least_change_taken_as_resolved": "0.95 eV"}}}, "known_limit": "Our DFT code often warns that a k-mesh, which is shifted off Γ, lacks the crystal's symmetry. For 107 bulk crystals with that warning, the HSE06 gaps were within 0.1 eV of VASP's. Its effect on the slabs is untested.", "warnings": ["Only those faces of Bi₂Se₃O₁₀ that have small cells were tried, so it may have one of lower energy.", "Nothing tests how far the two crystals would react in time, or whether this interface could be grown. Other faces, endings or oxygen contents can give very different values."], "caution": "Some of these results are doubtful; see the notes after them.", "substrate": {"formula": "Sr3As4", "space_group": "Fdd2", "lattice_lengths_A": [14.872, 17.891, 5.984], "face": "(010)", "cells_in_the_ending": 1, "outer_planes_before_relaxing": "SrAs, SrAs₂ at 1.5 Å, SrAs at 2.9 Å", "on_the_relaxed_bare_face": "each element's outermost atom lies at a depth of 0.0 Å for As and 0.0 Å for Sr", "hse06_gap_eV": 1.12, "r2scan_rvv10_gap_without_spin_orbit_coupling_eV": 0.83, "spin_orbit_coupling_included": true, "bare_ionisation_energy_eV": 3.76, "bare_electron_affinity_eV": 2.64}, "film": {"formula": "Bi2Se3O10", "space_group": "C2/c", "lattice_lengths_A": [15.754, 7.417, 8.029], "face": "(110)", "cells_in_the_ending": 1, "outer_planes_before_relaxing": "O, O at 0.3 Å, Se at 0.6 Å, O at 1.0 Å (the cut goes through a plane of O₂, and leaves it partly filled, with O)", "on_the_relaxed_bare_face": "each element's outermost atom lies at a depth of 0.0 Å for O, 0.4 Å for Se and 1.9 Å for Bi", "note": "The lattice lengths are the unstrained crystal's, and the bare levels the strained film's.", "hse06_gap_eV": 4.45, "r2scan_rvv10_gap_without_spin_orbit_coupling_eV": 3.95, "spin_orbit_coupling_included": true, "bare_ionisation_energy_eV": 7.99, "bare_electron_affinity_eV": 3.54}, "fit": "2 cells of Bi₂Se₃O₁₀(110) on 3 of Sr₃As₄(010), with [001] along [101], in 133.5 Å² and 285 atoms; the film is strained by +3.2% and −1.3% in the plane and −1.0% along its normal", "values": {"valence_offset_eV": -3.74, "conduction_offset_eV": -0.41, "work_of_separation_J_per_m2": 0.68, "shortest_distance_across_A": 2.42, "interface_dipole_eV": 0.49, "alignment": "staggered (type II), with the lower conduction edge in Bi₂Se₃O₁₀ and the higher valence edge in Sr₃As₄"}, "standard_errors": {}, "definitions": {"valence_offset_eV": "The film's valence edge less the substrate's.", "conduction_offset_eV": "The film's conduction edge less the substrate's.", "work_of_separation_J_per_m2": "The energy to part the interface into two relaxed slabs, with the film still strained.", "shortest_distance_across_A": "The shortest distance between an atom of the substrate and one of the film.", "interface_dipole_eV": "How far joining raises the film's levels against the substrate's, from where a common vacuum level puts them."}, "search": ["the learned potential PET-MAD, with D3's dispersion, relaxed 32 placings, and has a work of separation of 0.89 J/m² for this one", "Sr₃As₄ ends, before relaxing and in one cell of its face, in SrAs, SrAs₂ at 1.5 Å, SrAs at 2.9 Å", "Bi₂Se₃O₁₀ ends, before relaxing and in one cell of its face, in O, O at 0.3 Å, Se at 0.6 Å, O at 1.0 Å (the cut goes through a plane of O₂, and leaves it partly filled, with O)"], "other_endings": [], "bonding": "shortest distance across 2.42 Å (O–Sr, the film's atom first); contacts within 1.17 times their covalent radii and 0.7 Å of both atoms' shortest: O–Sr 5.2 per nm² at 2.42–2.80 Å, Bi–As 0.7 per nm² at 2.72 Å, Se–Sr 1.5 per nm² at 3.35–3.47 Å", "structure": {"cell_A": [[2.992, 7.436, 0.0], [-14.959, 7.436, 0.0], [0.0, 0.0, 56.0]], "symbols": "Sr As As Sr As As Sr Sr As As Sr As As Sr Sr As As Sr As As Sr Sr As As Sr As As Sr Sr As As Sr As As Sr Sr As As Sr As As Sr Sr As As Sr As As Sr Sr As As Sr As As Sr Sr As As Sr As As Sr Sr As As Sr As As Sr Sr As As Sr As As Sr Sr As As Sr As As Sr Sr As As Sr As As Sr Sr As As Sr As As Sr Sr As As Sr As As Sr O O Se O Bi Se O O O O Se O O O Bi Bi O O O Se O O O O Se Bi O Se O O O O Se O Bi Se O O O O Se O O O Bi Bi O O O Se O O O O Se Bi O Se O O O O Se O Bi Se O O O O Se O O O Bi Bi O O O Se O O O O Se Bi O Se O O O O Se O Bi Se O O O O Se O O O Bi Bi O O O Se O O O O Se Bi O Se O O O O Se O Bi Se O O O O Se O O O Bi Bi O O O Se O O O O Se Bi O Se O O O O Se O Bi Se O O O O Se O O O Bi Bi O O O Se O O O O Se Bi O Se O O", "substrate_atoms": 105, "positions_from_the_learned_potential_A": [[-7.49, 11.37, 7.04], [-10.51, 12.41, 6.95], [-6.03, 8.73, 8.16], [-8.97, 7.37, 8.51], [-12.0, 6.24, 8.43], [-7.56, 9.88, 9.78], [-4.6, 11.14, 9.85], [-6.16, 7.48, 11.36], [-9.1, 6.13, 11.43], [-4.47, 9.88, 12.8], [-7.47, 11.15, 12.84], [-10.46, 12.43, 12.88], [-6.09, 8.71, 14.27], [-9.13, 7.4, 14.32], [-4.64, 11.12, 15.83], [-7.59, 12.43, 15.89], [-8.96, 8.71, 17.27], [-5.98, 7.44, 17.31], [-8.96, 6.16, 17.36], [-4.6, 9.88, 18.74], [-7.63, 11.19, 18.8], [-3.14, 7.47, 20.3], [-12.08, 6.16, 20.36], [-7.47, 9.88, 21.74], [-10.46, 11.15, 21.79], [-7.47, 12.43, 21.83], [-9.08, 8.73, 23.21], [-12.08, 7.4, 23.3], [-7.64, 11.15, 24.77], [-10.59, 12.39, 24.9], [-5.89, 8.6, 26.17], [-9.05, 7.21, 26.66], [-12.03, 6.16, 26.36], [-7.44, 9.77, 27.5], [-4.53, 10.99, 27.96], [1.48, 3.94, 7.04], [-1.53, 4.97, 6.95], [-12.01, 8.73, 8.16], [-11.96, 14.81, 8.51], [-0.03, 6.24, 8.43], [-13.55, 9.88, 9.78], [-10.58, 11.14, 9.85], [-12.14, 7.48, 11.36], [-12.09, 13.56, 11.43], [-10.46, 9.88, 12.8], [-13.46, 11.15, 12.84], [-1.48, 5.0, 12.88], [-12.08, 8.71, 14.27], [2.84, 7.4, 14.32], [-10.62, 11.12, 15.83], [1.39, 4.99, 15.89], [0.01, 1.28, 17.27], [-11.96, 7.44, 17.31], [-11.95, 13.59, 17.36], [-10.58, 9.88, 18.74], [1.35, 3.75, 18.8], [-9.13, 7.47, 20.3], [-0.11, 6.16, 20.36], [-13.45, 9.88, 21.74], [-1.49, 3.72, 21.79], [1.51, 5.0, 21.83], [-0.09, 1.28, 23.2], [-0.15, 7.42, 23.24], [1.42, 3.75, 24.76], [-1.6, 4.99, 24.78], [-11.9, 8.69, 26.21], [0.02, 0.07, 26.2], [0.0, 6.16, 26.24], [-13.48, 9.9, 27.57], [-10.35, 11.12, 28.05], [-4.5, 3.94, 7.04], [-7.52, 4.97, 6.95], [-0.05, 8.73, 8.16], [-2.99, 7.37, 8.51], [-6.02, 6.24, 8.43], [-4.57, 2.44, 9.78], [-1.61, 3.7, 9.85], [-0.17, 7.48, 11.36], [-3.12, 6.13, 11.43], [-1.48, 2.44, 12.8], [-4.48, 3.72, 12.84], [-7.47, 5.0, 12.88], [-0.11, 8.71, 14.27], [-3.14, 7.4, 14.32], [-1.65, 3.69, 15.83], [-4.6, 4.99, 15.89], [-2.98, 8.71, 17.27], [0.01, 7.44, 17.31], [-2.98, 6.16, 17.36], [-1.61, 2.44, 18.74], [-4.64, 3.75, 18.8], [2.84, 7.47, 20.3], [-6.09, 6.16, 20.36], [-4.47, 2.44, 21.74], [-7.47, 3.72, 21.79], [-4.47, 5.0, 21.83], [-3.12, 8.73, 23.17], [-6.22, 7.35, 23.3], [-4.62, 3.71, 24.8], [-7.57, 4.88, 24.92], [-0.01, 8.66, 26.15], [-2.98, 7.47, 26.06], [-5.97, 6.1, 26.35], [-4.51, 2.39, 27.72], [-1.45, 3.62, 27.77], [-1.73, 1.75, 49.05], [-1.45, 4.38, 48.45], [-2.57, 3.18, 48.62], [-0.31, 6.73, 47.68], [1.48, 8.01, 47.14], [-2.0, 7.09, 47.63], [-11.09, 14.07, 47.29], [-1.98, 8.72, 47.23], [-11.3, 11.31, 47.22], [-2.6, 2.71, 46.88], [-11.64, 12.75, 46.5], [0.3, 2.14, 46.5], [1.69, 5.54, 46.34], [-2.31, 6.24, 46.16], [-0.68, 4.68, 46.0], [-4.38, 2.51, 45.47], [0.17, 8.21, 45.17], [-12.46, 8.87, 44.96], [-10.99, 12.52, 44.98], [-14.06, 9.29, 44.98], [-2.23, 3.99, 44.44], [0.65, 3.26, 44.17], [-0.2, 5.83, 44.06], [0.16, 0.54, 44.32], [0.17, 7.41, 43.63], [-3.66, 6.52, 43.6], [-1.44, 7.93, 43.14], [-1.8, 3.79, 42.76], [-5.49, 3.27, 42.72], [-2.78, 2.43, 42.52], [-11.42, 13.36, 42.34], [-2.73, 5.08, 42.14], [-12.4, 12.0, 42.09], [-12.76, 7.84, 41.72], [-1.55, 9.23, 41.28], [-14.35, 8.39, 41.16], [0.59, 7.58, 40.84], [-13.82, 9.96, 40.79], [-0.15, 4.93, 40.5], [-11.98, 11.83, 40.4], [-0.14, 6.46, 39.88], [-3.13, 3.25, 39.89], [-1.67, 7.06, 39.66], [-14.37, 7.58, 39.65], [-3.91, 5.86, 39.42], [1.43, 3.64, 38.9], [-3.08, 9.36, 38.67], [-0.81, 2.44, 38.66], [0.65, 6.25, 38.43], [-2.34, 3.05, 38.45], [-11.44, 12.55, 37.92], [-2.33, 4.58, 37.83], [-3.62, 6.98, 37.53], [-3.07, 1.93, 37.49], [-3.09, 8.55, 37.16], [2.06, 7.71, 37.04], [-13.66, 9.09, 36.59], [-11.03, 12.38, 36.22], [0.25, 4.43, 36.18], [-12.01, 11.02, 35.98], [0.3, 7.08, 35.8], [-11.96, 13.68, 35.6], [-0.68, 5.72, 35.55], [-1.04, 1.57, 35.18], [1.15, 2.92, 34.81], [-2.67, 2.11, 34.65], [-2.77, 8.95, 33.97], [-2.33, 3.7, 34.2], [-3.17, 6.26, 33.64], [-0.24, 5.46, 33.87], [-3.44, 7.79, 33.01], [-12.69, 12.16, 31.86], [-13.99, 8.07, 33.29], [0.31, 8.7, 33.16], [1.65, 6.96, 33.08], [-1.76, 4.82, 32.35], [-0.48, 2.93, 32.22], [-4.11, 3.87, 31.48], [-2.89, 7.78, 31.46], [-11.26, 11.77, 31.14], [0.08, 6.39, 31.54], [-10.74, 12.87, 30.03], [-0.72, 0.42, 31.15], [-11.43, 10.34, 30.26], [-0.31, 2.03, 30.77], [-0.87, 8.99, 30.31], [-1.82, 2.44, 29.95], [0.56, 5.97, 29.91], [-0.61, 4.79, 29.68], [-0.14, 7.31, 29.11], [-7.72, 9.19, 49.05], [-7.43, 11.81, 48.45], [-8.56, 10.61, 48.62], [-9.29, 6.73, 47.68], [-7.49, 8.01, 47.14], [-10.98, 7.09, 47.63], [-5.11, 6.63, 47.29], [-10.95, 8.72, 47.23], [-5.31, 3.87, 47.22], [-8.58, 10.15, 46.88], [-5.65, 5.32, 46.5], [-5.69, 9.57, 46.5], [-7.28, 5.54, 46.34], [-11.28, 6.24, 46.16], [-6.66, 12.11, 46.0], [-10.36, 9.95, 45.47], [-8.81, 8.21, 45.17], [-3.49, 8.87, 44.96], [-5.01, 5.08, 44.98], [-5.08, 9.29, 44.98], [-8.22, 11.42, 44.44], [-5.33, 10.69, 44.17], [-9.18, 5.83, 44.06], [-5.83, 7.97, 44.32], [-8.81, 7.41, 43.63], [-12.63, 6.52, 43.6], [-10.42, 7.93, 43.14], [-7.79, 11.22, 42.76], [-11.47, 10.7, 42.72], [-8.77, 9.86, 42.52], [-5.43, 5.92, 42.34], [-8.72, 12.51, 42.14], [-6.41, 4.56, 42.09], [-3.78, 7.84, 41.72], [-10.53, 9.23, 41.28], [-5.37, 8.39, 41.16], [-8.38, 7.58, 40.84], [-4.84, 9.96, 40.79], [-9.13, 4.93, 40.5], [-6.0, 4.39, 40.4], [-9.12, 6.46, 39.88], [-9.11, 10.68, 39.89], [-10.65, 7.06, 39.66], [-5.39, 7.58, 39.65], [-9.89, 13.29, 39.42], [-4.56, 11.08, 38.9], [-12.05, 9.36, 38.67], [-6.79, 9.88, 38.66], [-8.33, 6.25, 38.43], [-8.32, 10.48, 38.45], [-5.46, 5.11, 37.92], [-8.31, 12.01, 37.83], [-12.6, 6.98, 37.53], [-9.05, 9.36, 37.49], [-12.07, 8.55, 37.16], [-6.92, 7.71, 37.04], [-4.68, 9.09, 36.59], [-5.04, 4.95, 36.22], [-8.73, 4.43, 36.18], [-6.02, 3.59, 35.98], [-8.68, 7.08, 35.8], [-5.97, 6.24, 35.6], [-9.66, 5.72, 35.55], [-7.02, 9.01, 35.18], [-4.79, 10.38, 34.77], [-8.62, 9.55, 34.75], [-11.68, 9.07, 33.98], [-8.19, 11.11, 34.24], [-12.09, 6.32, 34.04], [-9.2, 5.52, 33.85], [-12.38, 7.75, 33.28], [-6.42, 4.33, 32.93], [-5.07, 8.12, 33.08], [-8.69, 8.63, 33.3], [-7.06, 6.9, 32.95], [-7.8, 12.34, 32.43], [-6.31, 10.71, 32.08], [-10.17, 11.37, 32.33], [-11.76, 7.55, 31.75], [-5.68, 4.42, 31.44], [-8.77, 6.3, 31.32], [-5.71, 6.05, 31.13], [-7.22, 8.4, 31.13], [-6.47, 3.56, 30.27], [-6.68, 9.94, 30.61], [-9.78, 8.9, 31.27], [-8.27, 10.6, 30.4], [-8.25, 6.59, 29.66], [-8.91, 5.35, 28.75], [-9.49, 7.76, 29.3]], "relaxed_positions_A": [[-7.49, 11.37, 7.04], [-10.51, 12.41, 6.95], [-6.03, 8.73, 8.16], [-8.97, 7.37, 8.51], [-12.0, 6.24, 8.43], [-7.56, 9.88, 9.78], [-4.6, 11.14, 9.85], [-6.16, 7.48, 11.36], [-9.1, 6.13, 11.43], [-4.47, 9.88, 12.8], [-7.47, 11.15, 12.84], [-10.46, 12.43, 12.88], [-6.09, 8.71, 14.27], [-9.13, 7.4, 14.32], [-4.64, 11.12, 15.83], [-7.59, 12.43, 15.89], [-8.96, 8.71, 17.27], [-5.98, 7.44, 17.31], [-8.96, 6.16, 17.36], [-4.6, 9.88, 18.74], [-7.63, 11.19, 18.8], [-3.14, 7.47, 20.3], [-12.08, 6.16, 20.36], [-7.47, 9.88, 21.74], [-10.46, 11.15, 21.79], [-7.47, 12.43, 21.83], [-9.08, 8.71, 23.22], [-12.11, 7.38, 23.29], [-7.62, 11.15, 24.83], [-10.54, 12.4, 24.92], [-5.94, 8.62, 26.23], [-9.02, 7.43, 26.4], [-12.0, 6.22, 26.43], [-7.46, 9.81, 27.69], [-4.51, 10.95, 27.9], [1.48, 3.94, 7.04], [-1.53, 4.97, 6.95], [-12.01, 8.73, 8.16], [-11.96, 14.81, 8.51], [-0.03, 6.24, 8.43], [-13.55, 9.88, 9.78], [-10.58, 11.14, 9.85], [-12.14, 7.48, 11.36], [-12.09, 13.56, 11.43], [-10.46, 9.88, 12.8], [-13.46, 11.15, 12.84], [-1.48, 5.0, 12.88], [-12.08, 8.71, 14.27], [2.84, 7.4, 14.32], [-10.62, 11.12, 15.83], [1.39, 4.99, 15.89], [0.01, 1.28, 17.27], [-11.96, 7.44, 17.31], [-11.95, 13.59, 17.36], [-10.58, 9.88, 18.74], [1.35, 3.75, 18.8], [-9.13, 7.47, 20.3], [-0.11, 6.16, 20.36], [-13.45, 9.88, 21.74], [-1.49, 3.72, 21.79], [1.51, 5.0, 21.83], [-0.11, 1.27, 23.18], [-0.14, 7.41, 23.22], [1.42, 3.72, 24.74], [-1.61, 5.0, 24.8], [-11.94, 8.74, 26.16], [0.05, 0.1, 26.16], [0.01, 6.18, 26.24], [-13.52, 9.94, 27.59], [-10.54, 11.19, 27.9], [-4.5, 3.94, 7.04], [-7.52, 4.97, 6.95], [-0.05, 8.73, 8.16], [-2.99, 7.37, 8.51], [-6.02, 6.24, 8.43], [-4.57, 2.44, 9.78], [-1.61, 3.7, 9.85], [-0.17, 7.48, 11.36], [-3.12, 6.13, 11.43], [-1.48, 2.44, 12.8], [-4.48, 3.72, 12.84], [-7.47, 5.0, 12.88], [-0.11, 8.71, 14.27], [-3.14, 7.4, 14.32], [-1.65, 3.69, 15.83], [-4.6, 4.99, 15.89], [-2.98, 8.71, 17.27], [0.01, 7.44, 17.31], [-2.98, 6.16, 17.36], [-1.61, 2.44, 18.74], [-4.64, 3.75, 18.8], [2.84, 7.47, 20.3], [-6.09, 6.16, 20.36], [-4.47, 2.44, 21.74], [-7.47, 3.72, 21.79], [-4.47, 5.0, 21.83], [-3.12, 8.73, 23.19], [-6.2, 7.36, 23.32], [-4.64, 3.74, 24.75], [-7.56, 4.91, 24.97], [-0.0, 8.69, 26.14], [-2.99, 7.46, 26.09], [-6.01, 6.11, 26.51], [-4.52, 2.42, 27.69], [-1.43, 3.64, 27.68], [-1.7, 1.77, 48.97], [-1.41, 4.39, 48.37], [-2.54, 3.19, 48.53], [-0.28, 6.75, 47.59], [1.52, 8.02, 47.06], [-1.97, 7.11, 47.55], [-11.06, 14.08, 47.21], [-1.94, 8.74, 47.14], [-11.26, 11.32, 47.14], [-2.56, 2.73, 46.8], [-11.6, 12.77, 46.42], [0.34, 2.15, 46.42], [1.73, 5.55, 46.26], [-2.27, 6.25, 46.08], [-0.64, 4.69, 45.92], [-4.34, 2.53, 45.39], [0.2, 8.22, 45.09], [-12.43, 8.88, 44.88], [-10.95, 12.53, 44.9], [-14.02, 9.3, 44.89], [-2.2, 4.0, 44.36], [0.69, 3.27, 44.09], [-0.17, 5.85, 43.98], [0.19, 0.55, 44.24], [0.2, 7.42, 43.55], [-3.62, 6.54, 43.51], [-1.41, 7.94, 43.05], [-1.77, 3.8, 42.68], [-5.45, 3.28, 42.64], [-2.75, 2.44, 42.44], [-11.38, 13.37, 42.26], [-2.7, 5.09, 42.06], [-12.36, 12.01, 42.01], [-12.72, 7.86, 41.64], [-1.52, 9.24, 41.2], [-14.31, 8.4, 41.08], [0.63, 7.59, 40.75], [-13.78, 9.97, 40.71], [-0.11, 4.94, 40.42], [-11.94, 11.84, 40.31], [-0.1, 6.47, 39.79], [-3.09, 3.26, 39.81], [-1.63, 7.07, 39.58], [-14.33, 7.59, 39.57], [-3.87, 5.87, 39.34], [1.46, 3.66, 38.82], [-3.04, 9.37, 38.58], [-0.77, 2.46, 38.58], [0.68, 6.27, 38.35], [-2.3, 3.06, 38.37], [-11.4, 12.56, 37.84], [-2.29, 4.59, 37.74], [-3.58, 6.99, 37.45], [-3.03, 1.94, 37.4], [-3.06, 8.56, 37.07], [2.09, 7.72, 36.96], [-13.62, 9.11, 36.51], [-10.99, 12.4, 36.14], [0.29, 4.44, 36.1], [-11.97, 11.04, 35.9], [0.34, 7.1, 35.71], [-11.92, 13.69, 35.52], [-0.64, 5.74, 35.47], [-1.0, 1.58, 35.1], [1.16, 2.89, 34.67], [-2.65, 2.11, 34.56], [-2.75, 8.99, 33.9], [-2.31, 3.7, 34.14], [-3.1, 6.3, 33.7], [-0.2, 5.47, 33.81], [-3.4, 7.77, 33.0], [-12.66, 12.17, 31.87], [-13.94, 8.11, 33.27], [0.33, 8.7, 33.09], [1.72, 6.96, 32.94], [-1.73, 4.82, 32.23], [-0.43, 2.96, 32.17], [-4.06, 3.94, 31.57], [-2.84, 7.67, 31.46], [-11.24, 11.76, 31.13], [0.13, 6.37, 31.5], [-10.76, 12.83, 29.99], [-0.63, 0.46, 31.07], [-11.4, 10.31, 30.29], [-0.27, 2.08, 30.69], [-0.89, 9.07, 30.21], [-1.78, 2.49, 29.94], [0.53, 5.97, 29.83], [-0.72, 4.86, 29.69], [-0.11, 7.36, 29.11], [-7.68, 9.2, 48.97], [-7.4, 11.83, 48.37], [-8.52, 10.62, 48.53], [-9.25, 6.75, 47.59], [-7.46, 8.02, 47.06], [-10.94, 7.11, 47.55], [-5.07, 6.65, 47.21], [-10.92, 8.74, 47.14], [-5.28, 3.89, 47.14], [-8.54, 10.16, 46.8], [-5.62, 5.33, 46.42], [-5.65, 9.59, 46.42], [-7.25, 5.55, 46.26], [-11.25, 6.25, 46.08], [-6.62, 12.12, 45.92], [-10.32, 9.96, 45.39], [-8.77, 8.22, 45.09], [-3.45, 8.88, 44.88], [-4.97, 5.1, 44.9], [-5.05, 9.3, 44.89], [-8.18, 11.43, 44.36], [-5.29, 10.7, 44.09], [-9.14, 5.85, 43.98], [-5.79, 7.98, 44.24], [-8.77, 7.42, 43.55], [-12.6, 6.54, 43.51], [-10.38, 7.94, 43.05], [-7.75, 11.23, 42.68], [-11.43, 10.72, 42.64], [-8.73, 9.87, 42.44], [-5.4, 5.93, 42.26], [-8.68, 12.53, 42.06], [-6.38, 4.57, 42.01], [-3.75, 7.86, 41.64], [-10.49, 9.24, 41.2], [-5.34, 8.4, 41.08], [-8.35, 7.59, 40.75], [-4.81, 9.97, 40.71], [-9.09, 4.94, 40.42], [-5.96, 4.4, 40.31], [-9.08, 6.47, 39.79], [-9.07, 10.7, 39.81], [-10.61, 7.07, 39.58], [-5.35, 7.59, 39.57], [-9.86, 13.31, 39.34], [-4.52, 11.09, 38.82], [-12.01, 9.37, 38.58], [-6.75, 9.89, 38.58], [-8.29, 6.27, 38.35], [-8.28, 10.49, 38.37], [-5.42, 5.12, 37.84], [-8.28, 12.02, 37.74], [-12.56, 6.99, 37.45], [-9.02, 9.38, 37.4], [-12.03, 8.56, 37.07], [-6.88, 7.72, 36.96], [-4.65, 9.11, 36.51], [-5.01, 4.96, 36.14], [-8.69, 4.44, 36.1], [-5.99, 3.6, 35.9], [-8.64, 7.1, 35.71], [-5.94, 6.25, 35.52], [-9.62, 5.74, 35.47], [-6.99, 9.02, 35.1], [-4.77, 10.41, 34.6], [-8.6, 9.58, 34.66], [-11.71, 9.13, 34.04], [-8.2, 11.14, 34.2], [-12.01, 6.41, 34.12], [-9.13, 5.52, 33.82], [-12.32, 7.77, 33.3], [-6.36, 4.38, 33.01], [-5.02, 8.14, 33.07], [-8.7, 8.69, 33.19], [-7.09, 6.96, 32.86], [-7.72, 12.25, 32.28], [-6.25, 10.7, 32.07], [-10.14, 11.46, 32.32], [-11.68, 7.62, 31.78], [-5.65, 4.39, 31.5], [-8.77, 6.41, 31.37], [-5.78, 5.99, 31.11], [-7.18, 8.37, 30.98], [-6.37, 3.42, 30.4], [-6.61, 9.91, 30.43], [-9.7, 8.83, 31.05], [-8.2, 10.67, 30.48], [-8.27, 6.4, 29.64], [-8.97, 4.98, 29.15], [-9.49, 7.54, 29.16]], "largest_force_eV_per_A": 0.055}, "notes_on_the_results": {"warnings": ["Bi₂Se₃O₁₀'s bare levels, and so the dipole, are those of its partly filled plane, and may be far from a real surface's. So may the line-up, where the crystals hardly bond.", "The joined cell has rearranged, moving an atom of O in Bi₂Se₃O₁₀ by 1.5 Å, and another search could end elsewhere.", "In the joined cell, through much of the slab of Bi₂Se₃O₁₀, some distances between neighbours have changed by about 0.3 Å beyond any strain, so it may no longer have the structure that is named.", "The comparison with measurements had no search of the whole zone, and took every spin–orbit shift from r²SCAN, so it doesn't test how the edges of Bi₂Se₃O₁₀ are found here."]}, "run_times": ["structure search with the learned potential PET-MAD and D3 (285 atoms): 2,137 s on 16 vCPUs (AMD EPYC).", "r²SCAN+rVV10 potentials and edges of a bulk crystal in our DFT code, 2 runs (14 to 30 atoms): 12 to 22 s each on 16 vCPUs (AMD EPYC).", "HSE06 band edges of a bulk crystal in our DFT code (14 atoms): 25 s on 16 vCPUs (AMD EPYC).", "HSE06 band edges of a bulk crystal in our DFT code (30 atoms): 10 s on 60 vCPUs (AMD EPYC).", "r²SCAN+rVV10 relaxation of a slab in our DFT code, 3 runs (105 to 285 atoms): 183 to 3,187 s each on 16 vCPUs (Intel Xeon).", "r²SCAN+rVV10 single point of a slab in our DFT code (285 atoms): 934 s on 60 vCPUs (Intel Xeon).", "r²SCAN+rVV10 single point of a slab in our DFT code, 2 runs (105 to 180 atoms): 157 to 223 s each on 16 vCPUs (Intel Xeon).", "HSE06 band edges of Sr₃As₄, at listed points and over the zone, in our DFT code (14 atoms): 26 s on 16 vCPUs (AMD EPYC).", "HSE06 band edges of Bi₂Se₃O₁₀, at listed points and over the zone, in our DFT code (30 atoms): 31 s on 16 vCPUs (Intel Xeon).", "HSE06 band edges of Bi₂Se₃O₁₀ over the zone, without and with spin–orbit coupling, each started from r²SCAN, in our DFT code (30 atoms): 659 s on 16 vCPUs (Intel Xeon)."]}